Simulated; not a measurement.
{"formula": "La10Sn3As3", "space_group": "P-62m", "property": "magnetic ground state among collinear orders", "method": {"name": "r²SCAN", "program": "dft", "known_error": "On metals with no moment on V to Ni or in an f shell in our tests, it told rightly whether a magnet has a net moment or is an antiferromagnet in 4 of 7, gave moments to 7 of 18 that have no magnetic order, and made weak magnets' moments several times too large. Its competing phases and elements may have used any of our builds. Put on one zero, their energies agreed within 0.13 meV per atom in nine of ten, but about one magnetic run in fifty ended in another state."}, "notes": ["The moments are spins alone, and a site's is that within a sphere whose radius is about 0.4 of its atom's shortest bond.", "A label such as La2 counts that element's sites, in the structure's order.", "The values with spin–orbit coupling rest on a further run, with no atom moved and the spins started along c. All the others leave it out.", "The polarisation is averaged over about 0.1 eV."], "caution": "Some of these results are doubtful; see the notes after them.", "structure": {"cell": {"a": 9.319, "c": 6.742}, "sites": [["La", "3f", 0.2545, 0, 0], ["La", "3g", 0.7504, 0, 0.5], ["La", "4h", "1/3", "2/3", 0.272], ["Sn", "3f", 0.6116, 0, 0], ["As", "3g", 0.3763, 0, 0.5]], "relaxed_in": "r²SCAN", "starting_structure": "a guess, made by putting other elements into a known structure and scaling its cell"}, "values": {"magnetic_order": "ferromagnetic", "kind_of_order_is_decided_in_this_method": false, "net_moment_μB_per_formula_unit": 0.98, "magnetisation_T": 0.023, "site_moments_μB": {"La2": 0.06, "La3": 0.04}, "spin_polarisation_at_fermi_level_percent": 8, "with_spin_orbit": {"net_spin_moment_μB_per_formula_unit": 1.31}, "without_it_on_the_same_k_points": {"net_spin_moment_μB_per_formula_unit": 1.3}, "list_of_orders": [{"order": "parallel spins", "energy_meV_per_magnetic_atom": 0}, {"order": "no moments", "energy_meV_per_magnetic_atom": 1.6}]}, "ground_state": {"method": "r²SCAN", "program": "dft", "energy_above_hull_meV_per_atom": 78}, "notes_on_the_results": {"notes": ["By their coarse meshes of k-points, the list's energies can be several meV off.", "The magnetic order is undecided, since the lowest states are too close to rank with confidence. One of them has no moments, and the values are for another. DFT often gives a metal weak moments that the real one lacks, so this one's may not be real.", "No state is clearly lower than this one, of those found from seven collinear starts. The list's distances and energies, per magnetic atom, are from rougher runs with fewer k-points, on the structure relaxed from parallel spins. With the full k-points, and relaxed only where that promised a gain, the best other state lies 1.1 meV per magnetic atom higher. One rougher run, whose opposed spins are slight within the atomic spheres, ended 0.5 meV per magnetic atom above parallel spins, and isn't counted among the other states. The atoms that count as magnetic here are 7/10 of the La."]}}